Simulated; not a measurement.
{"formula": "Sr5Ga5Si", "space_group": "P-6m2", "property": "plasma frequency and Fermi velocity", "method": {"name": "r²SCAN", "program": "The DFT code and BoltzTraP2 26.3.1", "known_error": "In our tests on 28 metals, its plasma frequencies missed the measured ones by 13% in the median and were mostly too high, most of all in the magnets Fe and FeSn, at 1.7 and 2.6 times the measured."}, "notes": ["BoltzTraP2 interpolated the bands from 392 irreducible k-points. The sums over the Fermi surface are at 300 K, without spin–orbit coupling. The plasma frequency is Drude's, unscreened. All electrons are taken to have one mean free path λ, which isn't calculated. Correlations that make electrons heavier are left out."], "structure": {"cell": {"a": 5.691, "c": 10.418}, "sites": [["Sr", "1a", 0, 0, 0], ["Sr", "2h", "1/3", "2/3", 0.323], ["Sr", "2i", "2/3", "1/3", 0.1956], ["Ga", "2g", 0, 0, 0.3097], ["Ga", "3k", 0.8237, 0.1763, 0.5], ["Si", "1c", "1/3", "2/3", 0]], "relaxed_in": "r²SCAN", "starting_structure": "a guess, made by putting other elements into a known structure and scaling its cell"}, "values": {"plasma_frequency_eV": 2.53, "rms_fermi_velocity_1e5_m_per_s": 4.47, "resistivity_times_mean_free_path_1e-16_ohm_m2": 36.1, "lowest_plasma_frequency_eV": 2.05, "highest_plasma_frequency_eV": 2.74, "resistivity_times_mean_free_path_along_best_axis_1e-16_ohm_m2": 31.8, "resistivity_times_mean_free_path_along_worst_axis_1e-16_ohm_m2": 49.9}, "ground_state": {"method": "r²SCAN", "program": "dft", "energy_above_hull_meV_per_atom": 76, "magnetic_order": "none"}, "notes_on_the_results": {"notes": ["The plasma frequency is 2.74 eV in the ab plane and 2.05 along c, with a root mean square of 2.53. On their own k-mesh, these sums have 0.33 states per eV and atom at the Fermi level.", "The resistivity times λ is 31.8 × 10⁻¹⁶ Ω m² in the ab plane and 49.9 along c, with a harmonic mean of 36.1."]}, "run_times": {"this_property": ["r²SCAN single point with band energies (11 atoms, 196 k-points, bands at 30 k-points): 44 s on 4 vCPUs (Intel Xeon).", "r²SCAN single point with band energies, 6 runs (11 atoms, 196 k-points): from 12 s (bands at 150 k-points) to 51 s (bands at 392 k-points) on 16 vCPUs (Intel Xeon), summing to 3.5 min.", "BoltzTraP2, band interpolation and Boltzmann transport, 4 runs (11 atoms, 5 bands): from 2 s (76 irreducible k-points) to 4 s (392 irreducible k-points) on 4 vCPUs (AMD EPYC), summing to 12 s.", "Together these used 59 vCPU-minutes."]}}